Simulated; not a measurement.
{"subject": "Diffusion of S along the (10-13)[1-210] symmetric tilt boundary of Ru (hcp)", "series": ["Solutes and the host's own atoms diffusing along the (10-13)[1-210] symmetric tilt boundary of Ru (hcp), in which the moving element changes", "Diffusion of S along grain boundaries of Ru (hcp), in which the boundary changes", "Diffusion of S along the (10-13)[1-210] symmetric tilt boundary of metals, in which the host changes"], "method": "Plane-wave PAW r²SCAN, at a cutoff of 450 eV, with no spin–orbit coupling, zero-point energy, tunnelling or entropy. The periodic cell has 132 sites and one defect, 8.1 Å from its images. Its size is fixed, as are the atoms at its second boundary, 13.5 Å away. The perfect crystal's cell has 96 sites, and meshes that are about as dense. A learned potential proposed the defect's forms and the hops between them, some of several atoms at once, within about 4.5 Å of the boundary. An optimiser of ours then relaxed on r²SCAN's forces the forms that might be lowest, and the forms and saddles of the lowest routes, aiming at 0.03 eV/Å, on 6 k-points and with a Gaussian smearing of 0.25 eV. Those runs had no spin. It passed by those of the host's hops that the potential, corrected by the case's DFT results, put about 0.3 eV or more under their route's top. Hops in which atoms pass from site to site in a ring round the cell were left out. Each relaxed hop was traced from end to end, in steps that move no atom by more than about 1 Å, so a short one may have no points but its ends and its top. No frequencies were calculated. Each energy is a single point on 30 k-points, with a search for lower electronic states, extrapolated from a smearing of 0.15 eV. There the program solves a few k-points and interpolates to the rest, and the search's trials take a coarser mesh. The other methods are such single points on r²SCAN's deciding structures, on 30 k-points, scaled to their own volume of Ru: PBEsol (360 eV, lengths × 0.9954) and RPBE (360 eV, lengths × 1.0116). Lengths, charges and moments are r²SCAN's. A route is a chain of hops that carries S on without end, at least partly along the named direction, and its migration barrier is its highest point over that defect's lowest form. A guest and its vacancy or extra atom travel together, within about half the cell's width, so routes on which they part are left out. Each activation energy counts from the lowest state in its own cell, so where the boundary binds the mover it can have a higher one than the crystal and still carry more. An activation energy adds the cost of forming that defect from the lowest state of S in the same cell, with the host's atoms taken from or given to the perfect crystal.", "known_errors": "In random cases without a gap, a second search, twice as hard and on another potential, changed the easiest direction's value by 0.03 eV on average (2% of the mean value), and by over 0.1 eV in 4 of 32, and the other direction's by 0.02 eV on average (1% of the mean value), and by over 0.1 eV in 3 of 32. In tests, mostly of metals' grain boundaries, a new search in a cell of about twice the area changed the easiest direction's value by 0.15 eV on average (8% of the mean value), and by over 0.1 eV in 7 of 12, and the other direction's by 0.13 eV on average (6% of the mean value), and by over 0.1 eV in 3 of 11. One ordered boundary or interface at 0 K isn't a real one, which is more disordered and has many routes.", "lab_check": "This sort missed its lab check, of activation energies in metals. Differences between guests in one metal were off by 0.41 eV, or 148% of their measured size. Differences between metals' self-diffusion were off by 0.50 eV, or 54% of their measured size. Most guests' measurements are of the triple product, which includes segregation, and were compared with the route's top over the guest in the perfect crystal. The median of three of our higher-energy boundaries stood for a polycrystal. Each was taken in its easiest direction, though a real polycrystal needs the harder ones too.", "clean_boundary": {"method": "r²SCAN", "crystal": "hcp", "disorientation_deg": 62.47, "energy_J_m2": 0.772, "excess_volume_A": 0.11, "work_of_separation_J_m2": 5.85, "roomiest_hole_radius_A": 2.06, "roomiest_hole_radius_in_the_bulk_A": 1.89, "repeat_in_coincidence_cells": 1, "found_by": "A search of 1,768 trials on interatomic potentials, ranked by the learned PET-MAD, varied the grains' slide, the boundary's number of atoms and its repeat, at the crystal's composition. r²SCAN relaxed the lowest candidates, and this is the lowest of those that ended soundly, or the simplest that ties with it."}, "in_the_perfect_crystal": [{"defect": "S on a site", "searched": {"PET-MAD": {"starts": 5, "forms": 1}, "r²SCAN": {"forms": 1}}, "forms": [{"form": "A", "S": {"neighbours_A": {"Ru": [2.36, 2.36, 2.52, 2.52, 2.56, 2.56, 2.81, 2.81, 2.95]}, "next_atom_beyond_those_A": 2.99, "Voronoi_volume_A3": 13.7, "from_the_nearest_Ru_site_A": 0.48, "Bader_charge_e": -0.56}, "over_the_lowest_form_eV": {"r²SCAN": 0.0}}], "lowest_form_over_the_lowest_state_of_S_here_eV": {"r²SCAN": 0.0, "PBEsol": 0.0, "RPBE": 0.0}}, {"defect": "S in place of Ru, with one Ru vacancy", "searched": {"PET-MAD": {"starts": 40, "forms": 14, "paths": 136}, "r²SCAN": {"forms": 2, "paths": 1, "further_tops_looked_at": 6}}, "forms": [{"form": "A", "S": {"neighbours_A": {"Ru": [2.31, 2.31, 2.31, 2.31]}, "next_atom_beyond_those_A": 3.04, "Voronoi_volume_A3": 16.5, "from_the_nearest_Ru_site_A": 1.32, "Bader_charge_e": -0.5}, "emptiest_Ru_site_before_it_was_emptied": {"neighbours_A": {"Ru": [2.64, 2.64, 2.64, 2.64, 2.64, 2.64, 2.7, 2.7, 2.7, 2.7, 2.7, 2.7]}, "next_atom_beyond_those_A": 3.78, "Voronoi_volume_A3": 13.5}, "nearest_atom_to_that_site_now_A": 1.32, "S_to_that_A": 1.32, "over_the_lowest_form_eV": {"r²SCAN": 0.0}}, {"form": "B", "S": {"neighbours_A": {"Ru": [2.24, 2.27, 2.27, 2.59, 2.89, 2.89, 2.9, 2.9]}, "next_atom_beyond_those_A": 3.5, "Voronoi_volume_A3": 16.3, "from_the_nearest_Ru_site_A": 1.36, "Bader_charge_e": -0.49}, "emptiest_Ru_site_before_it_was_emptied": {"neighbours_A": {"Ru": [2.64, 2.64, 2.64, 2.64, 2.64, 2.64, 2.7, 2.7, 2.7, 2.7, 2.7, 2.7]}, "next_atom_beyond_those_A": 3.78, "Voronoi_volume_A3": 13.5}, "nearest_atom_to_that_site_now_A": 1.36, "S_to_that_A": 1.36, "over_the_lowest_form_eV": {"r²SCAN": 0.03}}], "lowest_form_over_the_lowest_state_of_S_here_eV": {"r²SCAN": 1.75, "PBEsol": 2.05, "RPBE": 1.69}, "main_hops": [{"hop": 1, "between_forms": ["A", "B"], "atoms_that_move_A": [["Ru", 2.58], ["S", 1.38]], "S_at_the_top": {"neighbours_A": {"Ru": [2.24, 2.34, 2.37, 2.37, 2.38]}, "next_atom_beyond_those_A": 2.7, "Voronoi_volume_A3": 12.3, "Bader_charge_e": -0.58}, "top_over_its_two_ends_eV": {"r²SCAN": [1.63, 1.6]}, "top_over_the_lowest_form_eV": {"r²SCAN": 1.63}}], "lowest_route_in_any_direction": {"hops_in_a_repeat": 4, "repeat_A": 4.26, "highest_hop": 1, "migration_barrier_eV": {"r²SCAN": 1.63, "PBEsol": 1.6, "RPBE": 1.5}}}, {"defect": "S as an interstitial, or on a site beside an interstitial Ru atom", "searched": {"PET-MAD": {"starts": 57, "forms": 5, "paths": 52}, "r²SCAN": {"forms": 2, "paths": 1}}, "forms": [{"form": "A", "S": {"neighbours_A": {"Ru": [2.12, 2.12, 2.13, 2.13, 2.13, 2.13]}, "next_atom_beyond_those_A": 3.34, "Voronoi_volume_A3": 9.6, "from_the_nearest_Ru_site_A": 1.89, "Bader_charge_e": -0.52}, "over_the_lowest_form_eV": {"r²SCAN": 0.0}}, {"form": "B", "S": {"neighbours_A": {"Ru": [2.03, 2.06, 2.06, 2.07]}, "next_atom_beyond_those_A": 2.79, "Voronoi_volume_A3": 11.5, "from_the_nearest_Ru_site_A": 1.49, "Bader_charge_e": -0.34}, "over_the_lowest_form_eV": {"r²SCAN": 0.59}}], "lowest_form_over_the_lowest_state_of_S_here_eV": {"r²SCAN": 2.09, "PBEsol": 2.24, "RPBE": 1.91}, "main_hops": [{"hop": 1, "between_forms": ["A", "B"], "atoms_that_move_A": [["S", 1.62]], "S_at_the_top": {"neighbours_A": {"Ru": [2.02, 2.02, 2.03]}, "next_atom_beyond_those_A": 2.31, "Voronoi_volume_A3": 10.7, "Bader_charge_e": -0.44}, "top_over_its_two_ends_eV": {"r²SCAN": [0.9, 0.31]}, "top_over_the_lowest_form_eV": {"r²SCAN": 0.9}}], "lowest_route_in_any_direction": {"hops_in_a_repeat": 2, "repeat_A": 2.7, "highest_hop": 1, "migration_barrier_eV": {"r²SCAN": 0.9, "PBEsol": 0.99, "RPBE": 0.86}}}], "at_the_boundary": [{"defect": "S on a site", "searched": {"PET-MAD": {"starts": 24, "forms": 9}, "r²SCAN": {"forms": 1}}, "forms": [{"form": "A", "S": {"height_A": 1.22, "neighbours_A": {"Ru": [2.35, 2.36, 2.4, 2.45, 2.59, 2.81, 2.83, 2.93, 2.94]}, "next_atom_beyond_those_A": 3.08, "Voronoi_volume_A3": 14.0, "from_the_nearest_Ru_site_A": 0.45, "Bader_charge_e": -0.59}, "over_the_lowest_form_eV": {"r²SCAN": 0.0}}], "lowest_form_over_the_lowest_state_of_S_here_eV": {"r²SCAN": 0.0, "PBEsol": 0.0, "RPBE": 0.0}}, {"defect": "S in place of Ru, with one Ru vacancy", "searched": {"PET-MAD": {"starts": 174, "forms": 162, "paths": 570}, "r²SCAN": {"forms": 19, "paths": 15, "further_tops_looked_at": 5}}, "forms": [{"form": "A", "S": {"height_A": 0.69, "neighbours_A": {"Ru": [2.31, 2.31, 2.32, 2.39, 2.72, 2.73, 2.81]}, "next_atom_beyond_those_A": 3.37, "Voronoi_volume_A3": 15.8, "from_the_nearest_Ru_site_A": 1.49, "Bader_charge_e": -0.56}, "emptiest_Ru_site_before_it_was_emptied": {"height_A": 1.26, "neighbours_A": {"Ru": [2.51, 2.6, 2.6, 2.6, 2.65, 2.65, 2.7, 2.7, 2.7, 2.7, 2.78]}, "next_atom_beyond_those_A": 3.69, "Voronoi_volume_A3": 13.8}, "nearest_atom_to_that_site_now_A": 1.5, "S_to_that_A": 1.5, "over_the_lowest_form_eV": {"r²SCAN": 0.0}}, {"form": "B", "S": {"height_A": 1.2, "neighbours_A": {"Ru": [2.32, 2.34, 2.35, 2.49, 2.61, 2.67, 2.72, 2.9]}, "next_atom_beyond_those_A": 3.02, "Voronoi_volume_A3": 13.7, "from_the_nearest_Ru_site_A": 0.51, "Bader_charge_e": -0.61}, "emptiest_Ru_site_before_it_was_emptied": {"height_A": 1.26, "neighbours_A": {"Ru": [2.51, 2.6, 2.6, 2.6, 2.65, 2.65, 2.7, 2.7, 2.7, 2.7, 2.78]}, "next_atom_beyond_those_A": 3.69, "Voronoi_volume_A3": 13.8}, "nearest_atom_to_that_site_now_A": 2.39, "S_to_that_A": 3.31, "over_the_lowest_form_eV": {"r²SCAN": 1.06}}, {"form": "C", "S": {"height_A": 0.24, "neighbours_A": {"Ru": [2.3, 2.31, 2.33, 2.36, 2.4]}, "next_atom_beyond_those_A": 2.78, "Voronoi_volume_A3": 14.8, "from_the_nearest_Ru_site_A": 1.34, "Bader_charge_e": -0.53}, "emptiest_Ru_site_before_it_was_emptied": {"height_A": 1.26, "neighbours_A": {"Ru": [2.51, 2.6, 2.6, 2.6, 2.65, 2.65, 2.7, 2.7, 2.7, 2.7, 2.78]}, "next_atom_beyond_those_A": 3.69, "Voronoi_volume_A3": 13.8}, "nearest_atom_to_that_site_now_A": 1.73, "S_to_that_A": 1.73, "host_atoms_well_off_their_sites": 1, "over_the_lowest_form_eV": {"r²SCAN": 1.58}}, {"form": "D", "S": {"height_A": 0.76, "neighbours_A": {"Ru": [2.27, 2.31, 2.33, 2.43]}, "next_atom_beyond_those_A": 3.01, "Voronoi_volume_A3": 16.7, "from_the_nearest_Ru_site_A": 1.23, "Bader_charge_e": -0.52}, "emptiest_Ru_site_before_it_was_emptied": {"height_A": 0.0, "neighbours_A": {"Ru": [2.63, 2.63, 2.64, 2.64, 2.64, 2.64, 2.7, 2.7, 2.7, 2.7, 2.7, 2.7]}, "next_atom_beyond_those_A": 3.77, "Voronoi_volume_A3": 13.4}, "nearest_atom_to_that_site_now_A": 1.41, "S_to_that_A": 1.41, "over_the_lowest_form_eV": {"r²SCAN": 1.69}}, {"form": "E", "S": {"height_A": 0.68, "neighbours_A": {"Ru": [2.27, 2.27, 2.29]}, "next_atom_beyond_those_A": 2.61, "Voronoi_volume_A3": 17.2, "from_the_nearest_Ru_site_A": 1.36, "Bader_charge_e": -0.51}, "emptiest_Ru_site_before_it_was_emptied": {"height_A": 1.33, "neighbours_A": {"Ru": [2.6, 2.64, 2.64, 2.65, 2.65, 2.66, 2.7, 2.7, 2.71, 2.71, 2.78, 2.78]}, "next_atom_beyond_those_A": 3.75, "Voronoi_volume_A3": 13.7}, "nearest_atom_to_that_site_now_A": 1.37, "S_to_that_A": 1.37, "over_the_lowest_form_eV": {"r²SCAN": 1.78}}, {"form": "F", "S": {"height_A": 0.6, "neighbours_A": {"Ru": [2.26, 2.26, 2.5, 2.77, 2.77, 2.88, 2.89]}, "next_atom_beyond_those_A": 3.29, "Voronoi_volume_A3": 16.9, "from_the_nearest_Ru_site_A": 0.85, "Bader_charge_e": -0.52}, "emptiest_Ru_site_before_it_was_emptied": {"height_A": 1.33, "neighbours_A": {"Ru": [2.6, 2.64, 2.64, 2.65, 2.65, 2.66, 2.7, 2.7, 2.71, 2.71, 2.78, 2.78]}, "next_atom_beyond_those_A": 3.75, "Voronoi_volume_A3": 13.7}, "nearest_atom_to_that_site_now_A": 1.99, "S_to_that_A": 1.99, "over_the_lowest_form_eV": {"r²SCAN": 1.94}}, {"form": "G", "S": {"height_A": 0.27, "neighbours_A": {"Ru": [2.33, 2.34, 2.55, 2.57, 2.74, 2.79, 2.84, 2.85, 2.86]}, "next_atom_beyond_those_A": 3.11, "Voronoi_volume_A3": 15.2, "from_the_nearest_Ru_site_A": 0.42, "Bader_charge_e": -0.59}, "emptiest_Ru_site_before_it_was_emptied": {"height_A": 2.62, "neighbours_A": {"Ru": [2.6, 2.6, 2.62, 2.62, 2.62, 2.63, 2.7, 2.7, 2.72, 2.72, 2.78, 2.78]}, "next_atom_beyond_those_A": 3.76, "Voronoi_volume_A3": 13.5}, "nearest_atom_to_that_site_now_A": 2.42, "S_to_that_A": 2.42, "over_the_lowest_form_eV": {"r²SCAN": 2.06}}], "lowest_form_over_the_lowest_state_of_S_here_eV": {"r²SCAN": 0.86, "PBEsol": 1.1, "RPBE": 0.83}, "main_hops": [{"hop": 1, "between_forms": ["C", "one that isn't listed"], "atoms_that_move_A": [["Ru", 1.38]], "Ru_at_the_top": {"height_A": 1.04, "neighbours_A": {"S": [2.37], "Ru": [2.44, 2.48, 2.52, 2.59, 2.74, 2.82, 2.98]}, "next_atom_beyond_those_A": 3.21, "Voronoi_volume_A3": 15.0, "Bader_charge_e": 0.11}, "top_over_the_lowest_form_eV": {"r²SCAN": 1.61}}, {"hop": 2, "between_forms": ["one that isn't listed", "C"], "atoms_that_move_A": [["S", 1.74], ["Ru", 1.45]], "S_at_the_top": {"height_A": 0.56, "neighbours_A": {"Ru": [2.34, 2.37, 2.37, 2.37, 2.6, 2.78]}, "next_atom_beyond_those_A": 2.97, "Voronoi_volume_A3": 15.4, "Bader_charge_e": -0.54}, "top_over_the_lowest_form_eV": {"r²SCAN": 1.61}}, {"hop": 3, "between_forms": ["C", "B"], "atoms_that_move_A": [["S", 1.95], ["Ru", 1.44]], "S_at_the_top": {"height_A": 0.3, "neighbours_A": {"Ru": [2.18, 2.18, 2.28, 2.41, 2.49, 2.49, 2.64]}, "next_atom_beyond_those_A": 3.0, "Voronoi_volume_A3": 13.3, "Bader_charge_e": -0.59}, "top_over_its_two_ends_eV": {"r²SCAN": [0.09, 0.6]}, "top_over_the_lowest_form_eV": {"r²SCAN": 1.66}}, {"hop": 4, "between_forms": ["F", "E"], "atoms_that_move_A": [["Ru", 2.77], ["S", 0.92]], "S_at_the_top": {"height_A": 1.72, "neighbours_A": {"Ru": [2.24, 2.37, 2.39, 2.41, 2.44, 2.63, 2.74, 2.78, 2.8, 2.89]}, "next_atom_beyond_those_A": 3.37, "Voronoi_volume_A3": 12.5, "Bader_charge_e": -0.6}, "top_over_its_two_ends_eV": {"r²SCAN": [1.36, 1.52]}, "top_over_the_lowest_form_eV": {"r²SCAN": 3.3}}, {"hop": 5, "between_forms": ["one that isn't listed", "F"], "atoms_that_move_A": [["Ru", 2.68]], "Ru_at_the_top": {"height_A": 0.18, "neighbours_A": {"S": [2.24], "Ru": [2.53, 2.56, 2.66, 2.71, 2.84]}, "next_atom_beyond_those_A": 3.09, "Voronoi_volume_A3": 17.4, "Bader_charge_e": 0.13}, "top_over_the_lowest_form_eV": {"r²SCAN": 3.3}}, {"hop": 6, "between_forms": ["D", "G"], "atoms_that_move_A": [["Ru", 2.78], ["S", 1.07]], "S_at_the_top": {"height_A": 0.27, "neighbours_A": {"Ru": [2.23, 2.31, 2.33, 2.39, 2.51, 2.56, 2.64, 2.67]}, "next_atom_beyond_those_A": 2.92, "Voronoi_volume_A3": 12.2, "Bader_charge_e": -0.61}, "top_over_its_two_ends_eV": {"r²SCAN": [1.62, 1.25]}, "top_over_the_lowest_form_eV": {"r²SCAN": 3.31}}], "lowest_route_along_[1-210]": {"hops_in_a_repeat": 6, "repeat_A": {"[1-210]": 2.7, "[30-3-2]": 0.0}, "highest_hop": 3, "migration_barrier_eV": {"r²SCAN": 1.66, "PBEsol": 1.69, "RPBE": 1.53}}, "lowest_route_along_[30-3-2]": {"hops_in_a_repeat": 13, "repeat_A": {"[1-210]": 1.35, "[30-3-2]": 8.22}, "highest_hop": 6, "migration_barrier_eV": {"r²SCAN": 3.31, "PBEsol": 3.33, "RPBE": 3.07}}}, {"defect": "S as an interstitial, or on a site beside an interstitial Ru atom", "searched": {"PET-MAD": {"starts": 135, "forms": 38, "paths": 263}, "r²SCAN": {"forms": 8, "paths": 8, "further_tops_looked_at": 11}}, "forms": [{"form": "A", "S": {"height_A": 0.0, "neighbours_A": {"Ru": [2.19, 2.2, 2.21, 2.21, 2.21, 2.21]}, "next_atom_beyond_those_A": 2.65, "Voronoi_volume_A3": 9.9, "from_the_nearest_Ru_site_A": 2.04, "Bader_charge_e": -0.64}, "over_the_lowest_form_eV": {"r²SCAN": 0.0}}, {"form": "B", "S": {"height_A": 0.0, "neighbours_A": {"Ru": [2.11, 2.11, 2.12, 2.12]}, "next_atom_beyond_those_A": 2.72, "Voronoi_volume_A3": 11.9, "from_the_nearest_Ru_site_A": 1.6, "Bader_charge_e": -0.43}, "over_the_lowest_form_eV": {"r²SCAN": 1.31}}, {"form": "C", "S": {"height_A": 0.0, "neighbours_A": {"Ru": [2.08, 2.13, 2.13, 2.27, 2.27]}, "next_atom_beyond_those_A": 2.59, "Voronoi_volume_A3": 11.0, "from_the_nearest_Ru_site_A": 1.33, "Bader_charge_e": -0.53}, "host_atoms_well_off_their_sites": 1, "over_the_lowest_form_eV": {"r²SCAN": 1.7}}, {"form": "D", "S": {"height_A": 1.29, "neighbours_A": {"Ru": [2.07, 2.16, 2.16, 2.17, 2.17]}, "next_atom_beyond_those_A": 2.62, "Voronoi_volume_A3": 10.9, "from_the_nearest_Ru_site_A": 1.39, "Bader_charge_e": -0.51}, "over_the_lowest_form_eV": {"r²SCAN": 2.0}}, {"form": "E", "S": {"height_A": 2.29, "neighbours_A": {"Ru": [2.08, 2.2, 2.2, 2.21, 2.21]}, "next_atom_beyond_those_A": 2.85, "Voronoi_volume_A3": 11.2, "from_the_nearest_Ru_site_A": 1.09, "Bader_charge_e": -0.51}, "host_atoms_well_off_their_sites": 1, "over_the_lowest_form_eV": {"r²SCAN": 2.53}}], "lowest_form_over_the_lowest_state_of_S_here_eV": {"r²SCAN": 0.11, "PBEsol": 0.07, "RPBE": 0.05}, "main_hops": [{"hop": 1, "between_forms": ["B", "C"], "atoms_that_move_A": [["S", 1.21]], "S_at_the_top": {"height_A": 0.0, "neighbours_A": {"Ru": [2.08, 2.13, 2.13, 2.27, 2.27]}, "next_atom_beyond_those_A": 2.59, "Voronoi_volume_A3": 11.0, "Bader_charge_e": -0.53}, "top": "Its higher end, as no barrier was found between the two.", "top_over_its_two_ends_eV": {"r²SCAN": [0.38, 0.0]}, "top_over_the_lowest_form_eV": {"r²SCAN": 1.69}}, {"hop": 2, "between_forms": ["C", "C"], "atoms_that_move_A": [["Ru", 1.0]], "Ru_at_the_top": {"height_A": 0.0, "neighbours_A": {"S": [2.11], "Ru": [2.38, 2.38, 2.76, 2.76, 2.77, 2.77, 2.81, 2.81]}, "next_atom_beyond_those_A": 3.41, "Voronoi_volume_A3": 13.8, "Bader_charge_e": 0.08}, "top_over_its_two_ends_eV": {"r²SCAN": [0.29, 0.29]}, "top_over_the_lowest_form_eV": {"r²SCAN": 1.98}}, {"hop": 3, "between_forms": ["D", "E"], "atoms_that_move_A": [["S", 2.57], ["Ru", 1.15]], "S_at_the_top": {"height_A": 1.99, "neighbours_A": {"Ru": [2.04, 2.05, 2.05]}, "next_atom_beyond_those_A": 2.35, "Voronoi_volume_A3": 11.1, "Bader_charge_e": -0.47}, "top_over_its_two_ends_eV": {"r²SCAN": [1.42, 0.88]}, "top_over_the_lowest_form_eV": {"r²SCAN": 3.41}}], "lowest_route_along_[1-210]": {"hops_in_a_repeat": 3, "repeat_A": {"[1-210]": 2.7, "[30-3-2]": 0.0}, "highest_hop": 2, "migration_barrier_eV": {"r²SCAN": 1.98, "PBEsol": 2.12, "RPBE": 1.83}}, "lowest_route_along_[30-3-2]": {"hops_in_a_repeat": 6, "repeat_A": {"[1-210]": 4.06, "[30-3-2]": 8.22}, "highest_hop": 3, "migration_barrier_eV": {"r²SCAN": 3.41, "PBEsol": 3.67, "RPBE": 3.18}}}], "result": {"in the perfect crystal": {"carried_in_r²SCAN_by": "S as an interstitial, or on a site beside an interstitial Ru atom", "activation_energy_eV": {"r²SCAN": 2.99, "PBEsol": 3.23, "RPBE": 2.76}}, "along [1-210]": {"carried_in_r²SCAN_by": "S as an interstitial, or on a site beside an interstitial Ru atom", "activation_energy_eV": {"r²SCAN": 2.09, "PBEsol": 2.19, "RPBE": 1.88}}, "along [30-3-2]": {"carried_in_r²SCAN_by": "S as an interstitial, or on a site beside an interstitial Ru atom", "activation_energy_eV": {"r²SCAN": 3.52, "PBEsol": 3.74, "RPBE": 3.23}}, "segregation_energy_eV_negative_if_bound": {"r²SCAN": -1.38, "PBEsol": -1.35, "RPBE": -1.25}, "easiest_top_over_the_lowest_state_in_the_perfect_crystal_eV": {"r²SCAN": 0.71, "PBEsol": 0.84, "RPBE": 0.63}, "easiest_direction_less_the_perfect_crystal_eV": {"r²SCAN": -0.9, "PBEsol": -1.04, "RPBE": -0.88}, "agreement": "The methods agree on the sign. In r²SCAN, PBEsol and RPBE the activation energy is lower along the boundary. They span 0.16 eV, or 15% of the largest.", "with_the_segregation_energy_counted": {"about": "That difference plus the segregation energy is the change in the activation energy of the flux of S, while it's dilute and in equilibrium with the perfect crystal. A strongly bound one soon fills its sites, and then gains less.", "easiest_direction_less_the_perfect_crystal_eV": {"r²SCAN": -2.28, "PBEsol": -2.4, "RPBE": -2.13}, "agreement": "The methods agree on the sign. In r²SCAN, PBEsol and RPBE that flux has a lower activation energy along the boundary. They span 0.27 eV, or 11% of the largest."}, "log10_rates": {"about": "The common logarithm of (kT/h) exp(−E/kT), per second, with that activation energy as E. The prefactor is assumed, and entropies and correlation are left out, so it may be off by a few powers of ten.", "at_100_C": {"easiest direction": {"r²SCAN": -15.3, "PBEsol": -16.7, "RPBE": -12.5, "spread": 4.2}, "perfect crystal": {"r²SCAN": -27.5, "PBEsol": -30.7, "RPBE": -24.4, "spread": 6.3}}, "at_400_C": {"easiest direction": {"r²SCAN": -2.5, "PBEsol": -3.2, "RPBE": -0.9, "spread": 2.3}, "perfect crystal": {"r²SCAN": -9.2, "PBEsol": -11.0, "RPBE": -7.5, "spread": 3.5}}}}, "structures": {"of": "S as an interstitial, or on a site beside an interstitial Ru atom, at the boundary, relaxed in r²SCAN", "cell_A": [[8.1123, 0.0, 0.0], [4.0562, 8.2173, 0.0], [0.0, 0.0, 26.9493]], "boundary_at_z_A": 13.47, "symbols": "Ru Ru Ru Ru Ru Ru Ru Ru Ru Ru Ru Ru Ru Ru Ru Ru Ru Ru Ru Ru Ru Ru Ru Ru Ru Ru Ru Ru Ru Ru Ru Ru Ru Ru Ru Ru Ru Ru Ru Ru Ru Ru Ru Ru Ru Ru Ru Ru Ru Ru Ru Ru Ru Ru Ru Ru Ru Ru Ru Ru Ru Ru Ru Ru Ru Ru Ru Ru Ru Ru Ru Ru Ru Ru Ru Ru Ru Ru Ru Ru Ru Ru Ru Ru Ru Ru Ru Ru Ru Ru Ru Ru Ru Ru Ru Ru Ru Ru Ru Ru Ru Ru Ru Ru Ru Ru Ru Ru Ru Ru Ru Ru Ru Ru Ru Ru Ru Ru Ru Ru Ru Ru Ru Ru Ru Ru Ru Ru Ru Ru Ru Ru S", "lowest_form_A": [[2.03, 3.55, 0.0], [-0.68, 7.32, 0.0], [2.03, 1.07, 1.26], [0.68, 5.48, 1.33], [0.68, 5.48, 25.62], [2.03, 1.07, 25.69], [4.73, 3.55, 0.0], [2.03, 7.32, 0.0], [4.73, 1.07, 1.26], [3.38, 5.48, 1.33], [3.38, 5.48, 25.62], [4.73, 1.07, 25.69], [7.44, 3.55, 0.0], [4.73, 7.32, 0.0], [7.44, 1.07, 1.26], [6.08, 5.48, 1.33], [6.08, 5.48, 25.62], [7.44, 1.07, 25.69], [0.67, 3.08, 2.32], [-0.68, 7.54, 2.61], [-0.68, 5.1, 3.56], [2.03, 1.34, 3.83], [0.68, 7.1, 4.8], [0.68, 3.34, 4.98], [0.68, 0.89, 6.01], [-0.68, 5.32, 6.21], [2.03, 2.89, 7.22], [0.68, 7.32, 7.41], [0.68, 4.88, 8.44], [0.68, 1.11, 8.62], [-0.69, 6.87, 9.59], [2.03, 3.12, 9.87], [2.0, 0.72, 10.82], [0.68, 5.11, 11.05], [0.67, 2.7, 12.12], [-0.77, 7.17, 12.12], [2.02, 0.86, 13.48], [-0.77, 7.17, 14.83], [0.68, 2.7, 14.84], [0.68, 5.1, 15.9], [2.0, 0.72, 16.13], [2.03, 3.12, 17.08], [-0.69, 6.86, 17.36], [0.68, 1.11, 18.33], [0.68, 4.88, 18.51], [0.68, 7.32, 19.54], [2.03, 2.89, 19.73], [-0.68, 5.32, 20.74], [0.68, 0.89, 20.94], [0.68, 3.34, 21.97], [0.68, 7.1, 22.15], [2.03, 1.34, 23.12], [-0.68, 5.1, 23.39], [-0.68, 7.54, 24.34], [0.67, 3.08, 24.63], [3.38, 3.08, 2.32], [2.03, 7.54, 2.61], [2.03, 5.1, 3.56], [4.73, 1.34, 3.83], [3.38, 7.1, 4.8], [3.38, 3.33, 4.99], [3.38, 0.89, 6.01], [2.03, 5.32, 6.21], [4.73, 2.88, 7.22], [3.38, 7.32, 7.41], [3.38, 4.88, 8.44], [3.38, 1.11, 8.62], [2.04, 6.87, 9.59], [4.73, 3.11, 9.86], [4.73, 0.69, 10.81], [3.4, 5.11, 11.11], [3.38, 2.69, 12.12], [2.12, 7.17, 12.12], [2.14, 4.56, 13.48], [4.73, 0.9, 13.48], [2.12, 7.17, 14.83], [3.38, 2.69, 14.83], [3.4, 5.11, 15.84], [4.73, 0.69, 16.14], [4.73, 3.11, 17.09], [2.04, 6.86, 17.36], [3.38, 1.11, 18.32], [3.38, 4.88, 18.5], [3.38, 7.32, 19.54], [4.73, 2.88, 19.73], [2.03, 5.32, 20.74], [3.38, 0.89, 20.94], [3.38, 3.33, 21.96], [3.38, 7.1, 22.15], [4.73, 1.34, 23.12], [2.03, 5.1, 23.39], [2.03, 7.54, 24.34], [3.38, 3.08, 24.63], [6.08, 3.08, 2.32], [4.73, 7.54, 2.61], [4.73, 5.1, 3.56], [7.44, 1.34, 3.83], [6.08, 7.1, 4.8], [6.08, 3.33, 4.99], [6.08, 0.89, 6.01], [4.73, 5.32, 6.21], [7.44, 2.89, 7.22], [6.08, 7.32, 7.41], [6.08, 4.88, 8.44], [6.09, 1.11, 8.62], [4.73, 6.88, 9.6], [7.44, 3.12, 9.87], [7.46, 0.72, 10.82], [6.06, 5.11, 11.11], [6.08, 2.69, 12.12], [4.73, 7.15, 12.19], [4.73, 4.64, 13.47], [7.44, 0.86, 13.48], [4.73, 7.15, 14.76], [6.08, 2.69, 14.83], [6.06, 5.11, 15.84], [7.46, 0.72, 16.13], [7.44, 3.12, 17.08], [4.73, 6.88, 17.34], [6.09, 1.11, 18.32], [6.08, 4.88, 18.5], [6.08, 7.32, 19.54], [7.44, 2.89, 19.73], [4.73, 5.32, 20.74], [6.08, 0.89, 20.94], [6.08, 3.33, 21.96], [6.08, 7.1, 22.15], [7.44, 1.34, 23.12], [4.73, 5.1, 23.39], [4.73, 7.54, 24.34], [6.08, 3.08, 24.63], [-0.79, 4.56, 13.48], [0.68, 6.19, 13.47]], "top_of_the_easiest_route_A": [[2.03, 3.55, 0.0], [-0.68, 7.32, 0.0], [2.03, 1.07, 1.26], [0.68, 5.48, 1.33], [0.68, 5.48, 25.62], [2.03, 1.07, 25.69], [4.73, 3.55, 0.0], [2.03, 7.32, 0.0], [4.73, 1.07, 1.26], [3.38, 5.48, 1.33], [3.38, 5.48, 25.62], [4.73, 1.07, 25.69], [7.44, 3.55, 0.0], [4.73, 7.32, 0.0], [7.44, 1.07, 1.26], [6.08, 5.48, 1.33], [6.08, 5.48, 25.62], [7.44, 1.07, 25.69], [0.67, 3.08, 2.31], [-0.68, 7.54, 2.61], [-0.68, 5.1, 3.56], [2.03, 1.34, 3.82], [0.68, 7.1, 4.79], [0.68, 3.33, 4.97], [0.68, 0.89, 6.0], [-0.68, 5.32, 6.2], [2.03, 2.88, 7.2], [0.68, 7.32, 7.4], [0.68, 4.87, 8.42], [0.67, 1.1, 8.6], [-0.68, 6.86, 9.58], [2.05, 3.14, 9.81], [2.02, 0.7, 10.78], [0.68, 5.13, 11.08], [0.8, 2.64, 11.98], [-0.68, 7.25, 12.08], [-0.68, 5.32, 13.48], [2.05, 0.8, 13.48], [-0.68, 7.25, 14.87], [0.8, 2.64, 14.96], [0.68, 5.13, 15.87], [2.02, 0.7, 16.16], [2.05, 3.14, 17.14], [-0.68, 6.86, 17.37], [0.67, 1.1, 18.35], [0.68, 4.87, 18.53], [0.68, 7.32, 19.55], [2.03, 2.88, 19.75], [-0.68, 5.32, 20.76], [0.68, 0.89, 20.95], [0.68, 3.33, 21.98], [0.68, 7.1, 22.16], [2.03, 1.34, 23.13], [-0.68, 5.1, 23.39], [-0.68, 7.54, 24.34], [0.68, 3.08, 24.64], [3.38, 3.08, 2.31], [2.03, 7.53, 2.6], [2.03, 5.1, 3.56], [4.73, 1.34, 3.82], [3.38, 7.1, 4.79], [3.38, 3.33, 4.97], [3.38, 0.88, 6.0], [2.03, 5.32, 6.19], [4.73, 2.88, 7.2], [3.38, 7.32, 7.41], [3.38, 4.9, 8.42], [3.38, 1.1, 8.6], [2.03, 6.86, 9.61], [4.71, 3.14, 9.81], [4.74, 0.7, 10.78], [3.38, 5.12, 11.12], [3.38, 2.73, 12.12], [2.02, 7.15, 12.18], [2.06, 4.67, 13.47], [4.71, 0.8, 13.48], [2.02, 7.15, 14.77], [3.38, 2.73, 14.83], [3.38, 5.12, 15.84], [4.74, 0.7, 16.16], [4.71, 3.14, 17.14], [2.03, 6.86, 17.34], [3.38, 1.1, 18.35], [3.38, 4.9, 18.53], [3.38, 7.32, 19.54], [4.73, 2.88, 19.75], [2.03, 5.32, 20.76], [3.38, 0.88, 20.95], [3.38, 3.33, 21.98], [3.38, 7.1, 22.16], [4.73, 1.34, 23.13], [2.03, 5.1, 23.39], [2.03, 7.54, 24.34], [3.38, 3.08, 24.64], [6.08, 3.08, 2.31], [4.73, 7.54, 2.6], [4.73, 5.1, 3.56], [7.44, 1.34, 3.82], [6.08, 7.1, 4.79], [6.09, 3.33, 4.97], [6.08, 0.89, 6.0], [4.73, 5.32, 6.19], [7.44, 2.88, 7.21], [6.08, 7.32, 7.4], [6.08, 4.87, 8.42], [6.09, 1.1, 8.6], [4.73, 6.86, 9.61], [7.44, 3.11, 9.83], [7.44, 0.65, 10.8], [6.08, 5.13, 11.08], [5.96, 2.64, 11.99], [4.74, 7.15, 12.18], [4.7, 4.67, 13.47], [7.44, 0.76, 13.47], [4.74, 7.15, 14.77], [5.96, 2.64, 14.96], [6.08, 5.13, 15.87], [7.44, 0.65, 16.15], [7.44, 3.11, 17.12], [4.73, 6.86, 17.34], [6.09, 1.1, 18.35], [6.08, 4.87, 18.53], [6.08, 7.32, 19.55], [7.44, 2.88, 19.74], [4.73, 5.32, 20.76], [6.08, 0.89, 20.95], [6.09, 3.33, 21.98], [6.08, 7.1, 22.16], [7.44, 1.34, 23.13], [4.73, 5.1, 23.39], [4.73, 7.54, 24.34], [6.08, 3.08, 24.64], [-0.68, 3.21, 13.47]]}, "run_times": ["search for forms and paths on the learned potential PET-MAD, 27 runs (95 to 133 atoms): 2 to 1,247 s each on 8 vCPUs (AMD EPYC, Intel Xeon).", "search for forms and paths on the learned potential PET-MAD, 2 runs (131 to 133 atoms): 3,227 to 3,392 s each on 16 vCPUs (Intel Xeon).", "force constants on the learned potential PET-MAD, from which DFT's optimiser starts, 19 runs (131 to 133 atoms): 35 to 222 s each on 8 vCPUs (AMD EPYC, Intel Xeon).", "r²SCAN relaxations of forms, paths and saddles in the DFT code, 23 runs (131 to 133 atoms): 11 to 184 s each on one H100.", "r²SCAN single point, with a search for lower electronic states, in the DFT code, 22 runs (131 to 133 atoms): 46 to 64 s each on one H100.", "PBEsol stresses of the perfect crystal, for its lattice, in the DFT code (2 atoms): 13 s on 16 vCPUs (AMD EPYC).", "PBEsol single point, with a search for lower electronic states, in the DFT code, 9 runs (131 to 133 atoms): 22 to 30 s each on one H100.", "RPBE stresses of the perfect crystal, for its lattice, in the DFT code (2 atoms): 13 s on 16 vCPUs (AMD EPYC).", "RPBE single point, with a search for lower electronic states, in the DFT code, 9 runs (131 to 133 atoms): 24 to 42 s each on one H100.", "r²SCAN single point, with a search for lower electronic states, in the DFT code (132 atoms): 51 s on one H200.", "PBEsol single point, with a search for lower electronic states, in the DFT code (132 atoms): 24 s on one H200.", "RPBE single point, with a search for lower electronic states, in the DFT code (132 atoms): 26 s on one H200.", "r²SCAN relaxations of forms, paths and saddles in the DFT code, 9 runs (95 to 97 atoms): 192 to 871 s each on 8 vCPUs (AMD EPYC, AMD EPYC 9755, Intel Xeon 6975P-C).", "r²SCAN single point, with a search for lower electronic states, in the DFT code, 8 runs (95 to 97 atoms): 652 to 1,571 s each on 8 vCPUs (AMD EPYC, AMD EPYC 9755).", "PBEsol single point, with a search for lower electronic states, in the DFT code, 7 runs (95 to 97 atoms): 238 to 541 s each on 8 vCPUs (AMD EPYC, AMD EPYC 9755, Intel Xeon 6975P-C).", "RPBE single point, with a search for lower electronic states, in the DFT code, 7 runs (95 to 97 atoms): 251 to 551 s each on 8 vCPUs (AMD EPYC, AMD EPYC 9755, Intel Xeon)."]}